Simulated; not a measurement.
{"material": "P-3m1 Er₂O₂Se(0001) on F-43m GaN(111)A", "family": "junctions of semiconductors and insulators", "design": {"substrate": "GaN F-43m", "film": "Er2O2Se", "fit": 1}, "method": "One abrupt interface between two stoichiometric slabs in vacuum, at 0 K, with the film strained to the substrate. Indices are on the axes of each space group's standard setting. Each crystal was relaxed beforehand in r²SCAN+rVV10 in VASP. The learned potential PET-MAD ranked its faces and endings, and with D3 chose the arrangement, and but for magnetic metals and some other magnets set the film's thinning and inner displacements and each slab's far face, which DFT holds as they are. r²SCAN+rVV10 in our DFT code (PAW, 480 eV, dipole correction) relaxed up to 6 Å on each side of the interface, and the same atoms of each slab alone, for up to three pairs of endings. The values are those of the pair whose joined cell has the lowest energy in that DFT, once their unlike far faces are allowed for. The joined cells have the same atoms, and what one far face costs more than another is taken from single points of the same method, on slabs as wide as one repeat of the ending, which have those far faces, as the potential relaxed them, under the same top. Band edges are those of the unstrained bulk crystals in HSE06, plus any spin–orbit shift, lined up by the atoms' potentials in each slab's middle, and followed to the interface along any field there. The spin–orbit shifts of GaN and Er₂O₂Se are from r²SCAN in VASP.", "check_against_measurements": {"summary": "The valence offsets were compared with published measurements on 103 pairs, whatever face was measured, and the conduction offsets on 40, many of them derived from measured gaps. They were 0.91 and 0.93 eV off (root mean square). Half of the valence offsets were within 0.38 eV, but 19 missed by over 1 eV, and the worst by 3.9 eV. Sorted afterwards, those with a face that is said to be made neutral by a partly filled plane, or with a warning of a field, did no better than predicting no change, and those with a gap of over 6 eV were about 1.2 eV off. The work and the dipole are unchecked. About a fifth of the library was added after this comparison: most of its magnets, ordered alloys and semimetals, every crystal of over 24 atoms, and those with Pr, Nd or a noble gas.", "properties": {"valence offset": {"bar": "missed, with a mean error in a change of 0.92 eV, against a bar of 0.35 and 1.76 for predicting no change", "least_change_taken_as_resolved": "0.95 eV"}, "conduction offset": {"bar": "missed, with a mean error in a change of 0.70 eV, against a bar of 0.35 and 1.42 for predicting no change", "least_change_taken_as_resolved": "0.95 eV"}}}, "known_limit": "Where our DFT code holds a lanthanide's 4f shell in the core, it uses pslibrary's PAW files with an added f projector. That projector was set by agreement with VASP, so a repeat in VASP isn't wholly independent. Our DFT code often warns that a k-mesh, which is shifted off Γ, lacks the crystal's symmetry. For 107 bulk crystals with that warning, the HSE06 gaps were within 0.1 eV of VASP's. Its effect on the slabs is untested.", "warnings": ["The 4f electrons of Er are held in the core, as for a trivalent atom, by pslibrary's PAW files with an added f projector that was set by agreement with VASP.", "Nothing tests how far the two crystals would react in time, or whether this interface could be grown. Other faces, endings or oxygen contents can give very different values."], "caution": "Some of these results are doubtful; see the notes after them.", "substrate": {"formula": "GaN", "space_group": "F-43m", "lattice_lengths_A": [4.497, 4.497, 4.497], "face": "(111)A", "cells_in_the_ending": 4, "outer_planes_before_relaxing": "Ga₃, N₄ at 0.6 Å, Ga₄ at 2.6 Å", "on_the_relaxed_bare_face": "each element's outermost atom lies at a depth of 0.0 Å for Ga and 0.3 Å for N", "hse06_gap_eV": 3.0, "r2scan_rvv10_gap_without_spin_orbit_coupling_eV": 2.14, "spin_orbit_coupling_included": true, "bare_ionisation_energy_eV": 5.44, "bare_electron_affinity_eV": 2.44}, "film": {"formula": "Er2O2Se", "space_group": "P-3m1", "lattice_lengths_A": null, "face": "(0001)", "cells_in_the_ending": 1, "outer_planes_before_relaxing": "O, Er at 0.6 Å, Se at 2.5 Å", "on_the_relaxed_bare_face": "each element's outermost atom lies at a depth of 0.0 Å for O, 0.6 Å for Er and 2.6 Å for Se", "note": "The lattice lengths are the unstrained crystal's, and the bare levels the strained film's.", "hse06_gap_eV": 2.97, "r2scan_rvv10_gap_without_spin_orbit_coupling_eV": 2.5, "spin_orbit_coupling_included": true, "bare_ionisation_energy_eV": 4.9, "bare_electron_affinity_eV": 1.93}, "fit": null, "values": {"valence_offset_eV": 1.49, "conduction_offset_eV": 1.46, "work_of_separation_J_per_m2": 2.57, "shortest_distance_across_A": 1.91, "interface_dipole_eV": 0.95, "alignment": "staggered (type II), with the lower conduction edge in GaN and the higher valence edge in Er₂O₂Se"}, "standard_errors": {"valence_offset_eV": 0.1, "conduction_offset_eV": 0.1, "interface_dipole_eV": 0.1}, "definitions": {"valence_offset_eV": "The film's valence edge less the substrate's.", "conduction_offset_eV": "The film's conduction edge less the substrate's.", "work_of_separation_J_per_m2": "The energy to part the interface into two relaxed slabs, with the film still strained.", "shortest_distance_across_A": "The shortest distance between an atom of the substrate and one of the film.", "interface_dipole_eV": "How far joining raises the film's levels against the substrate's, from where a common vacuum level puts them.", "standard_errors": "Rough allowances for tied endings, a field in a slab, charge in r²SCAN's bands or a semimetal's gap on the k-mesh. They aren't statistical, and leave out the method's own error."}, "search": ["the learned potential PET-MAD, with D3's dispersion, relaxed 32 placings of 2 pairs of endings, and has a work of separation of 2.56 J/m² for this one", "GaN(111)A is made neutral by a partly filled outer plane, and ends, before relaxing and in 4 cells of its face, in Ga₃, N₄ at 0.6 Å, Ga₄ at 2.6 Å", "Er₂O₂Se ends, before relaxing and in one cell of its face, in O, Er at 0.6 Å, Se at 2.5 Å", "the potential has no spin, and was given Y in place of Er"], "other_endings": ["in the same DFT with GaN ending in N, Ga₄ at 1.9 Å, N₄ at 2.6 Å, which ranks 0.23 J/m² behind: valence offset +1.00 eV, conduction offset +0.98 eV, dipole −1.70 eV and work of separation 2.21 J/m², with a bare ionisation energy of 7.61 eV for GaN and O–Ga nearest across (its joined cell's furthest atom, of O, moved 1.29 Å; less sure, for states deep in a bare slab's gap, a rearranged joined cell and a rearranged bare slab)"], "bonding": "shortest distance across 1.91 Å (O–Ga, the film's atom first); contacts within 1.17 times their covalent radii and 0.7 Å of both atoms' shortest: O–Ga 8.6 per nm² at 1.91 Å, Er–N 8.6 per nm² at 2.25 Å", "structure": {"cell_A": [[6.359, 0.0, 0.0], [-3.18, 5.507, 0.0], [0.0, 0.0, 57.6]], "symbols": "Ga N N N N Ga Ga Ga Ga N N N N Ga Ga Ga Ga N N N N Ga Ga Ga Ga N N N N Ga Ga Ga Ga N N N N Ga Ga Ga Ga N N N N Ga Ga Ga Ga N N N N Ga Ga Ga Ga N N N N Ga Ga Ga Ga N N N N Ga Ga Ga O Er Se Er O O Er Se Er O O Er Se Er O O Er Se Er O O Er Se Er O O Er Se Er O O Er Se Er O O Er Se Er O O Er Se Er O", "substrate_atoms": 72, "positions_from_the_learned_potential_A": [[-1.56, 2.76, 6.59], [-1.59, 2.75, 8.52], [-3.18, 5.51, 8.64], [1.59, 2.75, 8.64], [-0.0, 5.51, 8.64], [0.03, 3.69, 9.11], [1.59, 0.92, 9.05], [3.16, 3.69, 9.11], [4.77, 0.88, 9.11], [-0.0, 3.67, 11.12], [1.59, 0.92, 11.12], [3.19, 3.67, 11.12], [4.77, 0.92, 11.12], [1.59, 4.59, 11.71], [3.18, 1.83, 11.71], [-1.59, 4.6, 11.72], [0.01, 1.83, 11.72], [1.59, 4.59, 13.68], [3.18, 1.84, 13.68], [-1.59, 4.59, 13.68], [-0.0, 1.84, 13.68], [0.0, 0.0, 14.33], [-1.59, 2.75, 14.33], [3.18, 0.0, 14.33], [1.59, 2.75, 14.33], [0.0, 0.0, 16.28], [-1.59, 2.75, 16.28], [3.18, 0.0, 16.28], [1.59, 2.75, 16.28], [1.59, 0.92, 16.93], [-0.0, 3.67, 16.93], [4.77, 0.92, 16.93], [3.18, 3.67, 16.93], [1.59, 0.92, 18.88], [-0.0, 3.67, 18.88], [4.77, 0.92, 18.88], [3.18, 3.67, 18.88], [3.18, 1.84, 19.52], [1.59, 4.59, 19.52], [-0.0, 1.84, 19.52], [-1.59, 4.59, 19.52], [3.18, 1.84, 21.47], [1.59, 4.59, 21.47], [-0.0, 1.84, 21.47], [-1.59, 4.59, 21.47], [-1.59, 2.75, 22.12], [-0.0, 0.0, 22.12], [1.59, 2.75, 22.12], [3.18, 0.0, 22.12], [-1.59, 2.75, 24.07], [-0.0, 0.0, 24.07], [1.59, 2.75, 24.07], [3.18, 0.0, 24.07], [-0.0, 3.67, 24.72], [1.59, 0.92, 24.72], [3.18, 3.67, 24.72], [4.77, 0.92, 24.72], [-0.0, 3.67, 26.67], [1.6, 0.89, 26.66], [3.15, 3.67, 26.66], [4.78, 0.94, 26.66], [1.58, 4.63, 27.31], [3.18, 1.84, 27.27], [-1.62, 4.56, 27.31], [0.04, 1.82, 27.31], [1.54, 4.7, 29.26], [3.18, 1.83, 29.24], [-1.67, 4.5, 29.26], [0.11, 1.82, 29.26], [-1.52, 2.66, 29.77], [-0.12, 5.49, 29.77], [1.63, 2.86, 29.77], [3.18, 5.5, 51.01], [5.3, 1.83, 50.38], [1.06, 1.83, 48.35], [3.17, 5.5, 46.32], [5.29, 1.83, 45.7], [3.18, 5.5, 44.01], [5.3, 1.83, 43.43], [1.06, 1.83, 41.43], [3.18, 5.5, 39.44], [5.29, 1.83, 38.85], [3.18, 5.5, 37.17], [5.29, 1.83, 36.53], [1.02, 1.77, 34.53], [6.35, 0.0, 30.64], [5.09, 2.16, 31.62], [3.18, 1.83, 51.01], [2.12, 3.66, 50.38], [4.24, 3.66, 48.35], [3.17, 1.83, 46.32], [2.12, 3.66, 45.7], [3.18, 1.83, 44.01], [2.12, 3.66, 43.43], [4.24, 3.66, 41.43], [3.18, 1.83, 39.44], [2.12, 3.66, 38.85], [3.18, 1.83, 37.17], [2.11, 3.66, 36.53], [4.21, 3.72, 34.53], [3.18, 1.83, 32.73], [1.93, 3.32, 31.62], [-0.0, 3.66, 51.01], [-1.06, 5.5, 50.38], [1.06, 5.5, 48.35], [-0.01, 3.66, 46.32], [-1.06, 5.5, 45.7], [-0.0, 3.66, 44.01], [-1.06, 5.5, 43.43], [1.06, 5.5, 41.43], [-0.0, 3.66, 39.44], [-1.06, 5.5, 38.85], [-0.0, 3.66, 37.17], [-1.06, 5.5, 36.53], [1.12, 5.5, 34.53], [-0.0, 3.67, 32.74], [2.5, 0.01, 31.62]], "relaxed_positions_A": [[-1.56, 2.76, 6.59], [-1.59, 2.75, 8.52], [-3.18, 5.51, 8.64], [1.59, 2.75, 8.64], [-0.0, 5.51, 8.64], [0.03, 3.69, 9.11], [1.59, 0.92, 9.05], [3.16, 3.69, 9.11], [4.77, 0.88, 9.11], [-0.0, 3.67, 11.12], [1.59, 0.92, 11.12], [3.19, 3.67, 11.12], [4.77, 0.92, 11.12], [1.59, 4.59, 11.71], [3.18, 1.83, 11.71], [-1.59, 4.6, 11.72], [0.01, 1.83, 11.72], [1.59, 4.59, 13.68], [3.18, 1.84, 13.68], [-1.59, 4.59, 13.68], [0.0, 1.84, 13.68], [0.0, 0.0, 14.33], [-1.59, 2.75, 14.33], [3.18, 0.0, 14.33], [1.59, 2.75, 14.33], [0.0, 0.0, 16.28], [-1.59, 2.75, 16.28], [3.18, 0.0, 16.28], [1.59, 2.75, 16.28], [1.59, 0.92, 16.93], [0.0, 3.67, 16.93], [4.77, 0.92, 16.93], [3.18, 3.67, 16.93], [1.59, 0.92, 18.88], [0.0, 3.67, 18.88], [4.77, 0.92, 18.88], [3.18, 3.67, 18.88], [3.18, 1.84, 19.52], [1.59, 4.59, 19.52], [0.0, 1.84, 19.52], [-1.59, 4.59, 19.52], [3.18, 1.84, 21.47], [1.59, 4.59, 21.47], [0.0, 1.84, 21.47], [-1.59, 4.59, 21.47], [-1.59, 2.75, 22.12], [0.0, 0.0, 22.12], [1.59, 2.75, 22.12], [3.18, 0.0, 22.12], [-1.59, 2.75, 24.07], [0.0, 0.0, 24.07], [1.59, 2.75, 24.07], [3.18, 0.0, 24.07], [0.0, 3.67, 24.72], [1.59, 0.92, 24.72], [3.18, 3.67, 24.72], [4.77, 0.92, 24.72], [-0.0, 3.67, 26.68], [1.6, 0.89, 26.66], [3.15, 3.67, 26.66], [4.78, 0.94, 26.66], [1.58, 4.63, 27.32], [3.18, 1.83, 27.27], [-1.62, 4.56, 27.32], [0.04, 1.82, 27.32], [1.56, 4.69, 29.26], [3.18, 1.83, 29.23], [-1.67, 4.51, 29.26], [0.11, 1.81, 29.26], [-1.53, 2.67, 29.79], [-0.11, 5.49, 29.79], [1.63, 2.85, 29.79], [3.18, 5.5, 50.91], [5.3, 1.83, 50.28], [1.06, 1.83, 48.25], [3.17, 5.5, 46.22], [5.3, 1.83, 45.6], [3.18, 5.5, 43.91], [5.3, 1.83, 43.33], [1.06, 1.83, 41.33], [3.18, 5.5, 39.34], [5.3, 1.83, 38.75], [3.18, 5.5, 37.07], [5.29, 1.84, 36.48], [1.02, 1.78, 34.49], [6.36, 0.0, 30.6], [5.07, 2.19, 31.63], [3.18, 1.83, 50.91], [2.12, 3.67, 50.28], [4.24, 3.67, 48.25], [3.17, 1.83, 46.22], [2.12, 3.67, 45.6], [3.18, 1.83, 43.91], [2.12, 3.67, 43.33], [4.24, 3.67, 41.33], [3.18, 1.83, 39.34], [2.12, 3.67, 38.75], [3.18, 1.83, 37.07], [2.12, 3.66, 36.48], [4.21, 3.72, 34.49], [3.18, 1.83, 32.73], [1.92, 3.29, 31.63], [-0.0, 3.67, 50.91], [-1.06, 5.5, 50.28], [1.06, 5.5, 48.25], [-0.01, 3.67, 46.22], [-1.06, 5.5, 45.6], [-0.0, 3.67, 43.91], [-1.06, 5.5, 43.33], [1.06, 5.5, 41.33], [-0.0, 3.67, 39.34], [-1.06, 5.5, 38.75], [-0.0, 3.67, 37.07], [-1.06, 5.5, 36.48], [1.12, 5.5, 34.49], [-0.0, 3.67, 32.74], [2.54, 0.01, 31.63]], "largest_force_eV_per_A": 0.021}, "notes_on_the_results": {"warnings": ["The slab of GaN carries a field, by which its levels are put 0.67 eV lower at the interface than in its middle. The values are less sure for that.", "Alone, the slab of GaN has states deep in its gap, as a face that isn't fully reconstructed does. Its bare levels, the dipole and the work may therefore be far from a real surface's, and so may the line-up where the crystals hardly bond.", "In the slab of Er₂O₂Se, the elements' potentials have shifted from the bulk's by amounts that differ by 0.27 eV, and their mean places its edges.", "The joined cell has next to no gap in r²SCAN, so the offsets depend on how the states there are filled.", "The joined cell has rearranged, moving an atom of Er in Er₂O₂Se by 1.9 Å, and another search could end elsewhere.", "The comparison with measurements ranked the pairs of endings by their works of separation less the learned potential's costs of cutting their faces, and wasn't repeated with this ranking."], "why_null": "Values of lattice_lengths_A and fit that aren't known to be sound are left out."}, "run_times": ["structure search with the learned potential PET-MAD and D3 (117 atoms): 245 s on 16 vCPUs (AMD EPYC).", "r²SCAN+rVV10 potentials and edges of a bulk crystal in our DFT code, 2 runs (2 to 5 atoms): 4 to 6 s each on 16 vCPUs (AMD EPYC).", "HSE06 band edges of a bulk crystal in our DFT code (2 atoms): 4 s on 16 vCPUs (AMD EPYC).", "HSE06 band edges of a bulk crystal in our DFT code (5 atoms): 28 s on 16 vCPUs (AMD EPYC).", "r²SCAN+rVV10 relaxation of a slab in our DFT code, 5 runs (45 to 117 atoms): 80 to 717 s each on 16 vCPUs (AMD EPYC, Intel Xeon).", "r²SCAN+rVV10 single point of a slab in our DFT code, 5 runs (45 to 117 atoms): 32 to 266 s each on 16 vCPUs (AMD EPYC, Intel Xeon).", "r²SCAN+rVV10 single points of two or three slabs that differ in their far faces, for the ranking, in our DFT code (72 to 80 atoms): 187 s on 16 vCPUs (Intel Xeon).", "HSE06 band edges of GaN, at listed points and over the zone, in our DFT code (2 atoms): 10 s on 16 vCPUs (Intel Xeon).", "HSE06 band edges of Er₂O₂Se, at listed points and over the zone, in our DFT code (5 atoms): 11 s on 16 vCPUs (AMD EPYC)."]}